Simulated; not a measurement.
{"formula": "Bi3O4At", "space_group": "P4/mmm", "property": "effective masses", "method": {"name": "r²SCAN without spin–orbit coupling or phonons, as the bare bands' conductivity masses, averaged over each edge's carriers at 300 K", "program": "The DFT code and BoltzTraP2 26.3.1"}, "notes": ["A carrier's mass is the harmonic mean over directions.", "The distance to the next band is the least at one k-point, among the states within 0.1 eV of the edge.", "Spin–orbit coupling on its heavy atoms can change the masses markedly.", "Values are capped at 50 mₑ. A heavier mass is only rough, and the interpolation's noise can make it far too light.", "The remaining notes are on the crystal's structure and ground state.", "Nearly all the compounds of At from which the hull is built are copies of like elements' compounds, so a missing competing phase is likelier than usual.", "Spin–orbit coupling, left out unless a result names it, is strong in At. In our r²SCAN tests it raised four astatides' formation energies by 0.2 eV per At atom, lowered KAtF₄'s by as much, and narrowed the astatides' gaps by up to 0.9 eV.", "The ground state's two gaps alone don't show whether spin–orbit coupling has inverted the bands.", "With spin–orbit coupling a gap in r²SCAN is usually too narrow, unless the bands are inverted, so it needn't be nearer the real one than the gap without."], "caution": "Some of these results are doubtful; see the notes after them.", "structure": {"cell": {"a": 3.994, "c": 9.909}, "sites": [["Bi", "1a", 0, 0, 0], ["Bi", "2h", 0.5, 0.5, 0.2546], ["O", "4i", 0, 0.5, 0.1484], ["At", "1b", 0, 0, 0.5]], "relaxed_in": "r²SCAN", "starting_structure": "a guess, made by putting other elements into another crystal's structure, with its cell estimated from like compounds, by learned potentials and a fit to DFT's volumes"}, "values": {"electron_mass_mₑ": 0.19, "electron_masses_by_direction_mₑ": {"in the ab plane": 0.14, "along c": 0.62}, "electron_density_of_states_mass_mₑ": 0.22, "effective_density_of_conduction_states_at_300_K_per_cm3": 2.6e+18, "conduction_bottom_at": "Γ", "distance_to_the_next_conduction_band_eV": 1.77, "hole_mass_mₑ": 0.58, "hole_masses_by_direction_mₑ": {"in the ab plane": 0.39, "along c": "over 50"}, "hole_density_of_states_mass_mₑ": 2.7, "effective_density_of_valence_states_at_300_K_per_cm3": 1.1e+20, "valence_top_at": "R", "distance_to_the_next_valence_band_eV": 0.52}, "ground_state": {"method": "r²SCAN", "program": "dft", "energy_above_hull_meV_per_atom": 26, "magnetic_order": "none"}, "notes_on_the_results": {"notes": ["Holes, whose edge lies at R: 0.39 mₑ in the ab plane and 430 along c, with a harmonic mean of 0.58. Their density-of-states mass, with all bands and valleys, is 2.73 mₑ. At the edge's own wavevector, the next band lies 0.60 eV lower. Among the states within 0.1 eV of the edge, that vertical distance falls to about 0.52 eV.", "Spin–orbit coupling may invert these bands, which would make these masses false.", "With spin–orbit coupling the valence top is at Z, so the holes' masses may differ from these.", "The remaining notes are on the crystal's structure and ground state.", "Another structure of this formula, one built by analogy with a form of Bi₃O₄I, in space group Pnna, lies 7 meV per atom below the crystal.", "At its size, the gap in r²SCAN is typically 20 to 40% too narrow, by our tests, and can be under half the real one."], "on_the_method": {"known_error": "Spin–orbit coupling takes much of this crystal's gap, so these masses can be far off, which our tests don't cover."}}, "run_times": {"this_property": ["r²SCAN single point with band energies, 2 runs (8 atoms, 128 k-points): 8 s (bands at 50 k-points) and 13 s (bands at 126 k-points) on 4 vCPUs (AMD EPYC).", "r²SCAN single point with band energies, 4 runs (8 atoms, 128 k-points): from 4 s (bands at 252 k-points) to 16 s (bands at 251 k-points) on 16 vCPUs, summing to 45 s.", "BoltzTraP2, band interpolation and Boltzmann transport (8 atoms, 2 bands, 639 irreducible k-points): 20 s on 4 vCPUs (AMD EPYC).", "Together these used 15 vCPU-minutes."]}}